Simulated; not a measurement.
{"formula": "BaGdSi4N7", "space_group": "P6_3mc", "property": "magnetic ground state among collinear orders", "method": {"name": "r²SCAN", "program": "dft", "known_error": "On compounds whose moments are Gd's in our tests, it told rightly whether a magnet has a net moment or is an antiferromagnet in 74 of 88, and gave a net moment to 14 of the 68 antiferromagnets. Its competing phases and elements may have used any of our builds. Put on one zero, their energies agreed within 0.13 meV per atom in nine of ten, but about one magnetic run in fifty ended in another state."}, "notes": ["The moments are spins alone, and a site's is that within a sphere whose radius is about 0.4 of its atom's shortest bond.", "The gap in r²SCAN is typically 20 to 30% too narrow, by our tests."], "caution": "Some of these results are doubtful; see the notes after them.", "values": {"magnetic_order": "ferromagnetic", "kind_of_order_is_decided_in_this_method": false, "net_moment_μB_per_formula_unit": 7.0, "magnetisation_T": 0.51, "site_moments_μB": {"Gd": 6.86}, "list_of_orders": [{"order": "spins opposed in 2/3 of the Gd–Gd pairs at 6.08 Å", "energy_meV_per_magnetic_atom": -0.2}, {"order": "spins opposed in 7/12 of the Gd–Gd pairs at 6.08 Å", "energy_meV_per_magnetic_atom": -0.2}, {"order": "spins opposed in half of the Gd–Gd pairs at 6.08 Å", "energy_meV_per_magnetic_atom": -0.2}, {"order": "spins opposed in 1/4 of the Gd–Gd pairs at 6.08 Å", "energy_meV_per_magnetic_atom": 0.0}, {"order": "parallel spins", "energy_meV_per_magnetic_atom": 0}]}, "structure": {"cell": {"a": 6.088, "c": 9.919}, "sites": [["Ba", "2b", "1/3", "2/3", 0], ["Gd", "2b", "1/3", "2/3", 0.373], ["Si", "2a", 0, 0, 0.452], ["Si", "6c", 0.1743, 0.8257, 0.6828], ["N", "2a", 0, 0, 0.2613], ["N", "6c", 0.1513, 0.8487, 0.5121], ["N", "6c", 0.4864, 0.5136, 0.7339]], "relaxed_in": "r²SCAN", "starting_structure": "a guess, made by putting other elements into another crystal's structure, and relaxing or resizing it with learned potentials"}, "ground_state": {"method": "r²SCAN", "program": "dft", "energy_above_hull_meV_per_atom": 10}, "notes_on_the_results": {"notes": ["By their coarse meshes of k-points, the list's energies can be several meV off.", "The lowest orders that were compared lie within 1 meV per magnetic atom of each other, so in this method the crystal would order only below about 10 K, if at all, unless other pairs of spins couple more strongly.", "The magnetic order is undecided, since the lowest states are too close to rank with confidence. One of them has opposed spins and no net moment, and the values are for another.", "This is the lowest state found from six collinear starts. The list's distances and energies, per Gd, are from rougher runs with fewer k-points, on the structure relaxed from parallel spins. The differences below zero are too small for those runs to tell, and the lowest had no final run. The gap depends on the order: in r²SCAN and on the same k-points, another state, with opposed spins and no net moment, has a gap that is 0.07 eV wider."]}}